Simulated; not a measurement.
{"material": "I-42d AgAlSe₂(110) on P-3m1 ZrSe₂(0001)", "family": "junctions of semiconductors and insulators", "design": {"substrate": "ZrSe2", "film": "AgAlSe2", "fit": 1}, "method": "One abrupt interface between two stoichiometric slabs in vacuum, at 0 K, with the film strained to the substrate. Indices are on the axes of each space group's standard setting. Each crystal was relaxed beforehand in r²SCAN+rVV10 in VASP. The learned potential PET-MAD ranked its faces and endings, and with D3 chose the arrangement, and but for magnetic metals and some other magnets set the film's thinning and inner displacements and each slab's far face, which DFT holds as they are. r²SCAN+rVV10 in our DFT code (PAW, 480 eV, dipole correction) relaxed up to 6 Å on each side of the interface, and the same atoms of each slab alone, for up to three pairs of endings. The values are those of the pair with the highest work of separation less the cost of its two cuts, which is the potential's less what the bare slabs gain in DFT. Band edges are those of the unstrained bulk crystals in HSE06, plus any spin–orbit shift from r²SCAN in VASP, lined up by the atoms' potentials in each slab's middle, and followed to the interface along any field there.", "check_against_measurements": {"summary": "The valence offsets were compared with published measurements on 103 pairs, whatever face was measured, and the conduction offsets on 40, many of them derived from measured gaps. They were 0.91 and 0.93 eV off (root mean square). Half of the valence offsets were within 0.38 eV, but 19 missed by over 1 eV, and the worst by 3.9 eV. Sorted afterwards, those with a face that is said to be made neutral by a partly filled plane, or with a warning of a field, did no better than predicting no change, and those with a gap of over 6 eV were about 1.2 eV off. The work and the dipole are unchecked. About a fifth of the library was added after this comparison: most of its magnets, ordered alloys and semimetals, every crystal of over 24 atoms, and those with Pr, Nd or a noble gas.", "properties": {"valence offset": {"bar": "missed, with a mean error in a change of 0.92 eV, against a bar of 0.35 and 1.76 for predicting no change", "least_change_taken_as_resolved": "0.95 eV"}, "conduction offset": {"bar": "missed, with a mean error in a change of 0.70 eV, against a bar of 0.35 and 1.42 for predicting no change", "least_change_taken_as_resolved": "0.95 eV"}}}, "known_limit": "Our DFT code often warns that a k-mesh, which is shifted off Γ, lacks the crystal's symmetry. For 107 bulk crystals with that warning, the HSE06 gaps were within 0.1 eV of VASP's. Its effect on the slabs is untested.", "warnings": ["Nothing tests how far the two crystals would react in time, or whether this interface could be grown. Other faces, endings or oxygen contents can give very different values."], "substrate": {"formula": "ZrSe2", "space_group": "P-3m1", "lattice_lengths_A": [3.796, 3.796, 6.192], "face": "(0001)", "cells_in_the_ending": 1, "outer_planes_before_relaxing": "Se, Zr at 1.6 Å", "on_the_relaxed_bare_face": "each element's outermost atom lies at a depth of 0.0 Å for Se and 1.6 Å for Zr", "hse06_gap_eV": 0.85, "r2scan_rvv10_gap_without_spin_orbit_coupling_eV": 0.6, "spin_orbit_coupling_included": true, "bare_ionisation_energy_eV": 5.94, "bare_electron_affinity_eV": 5.1}, "film": {"formula": "AgAlSe2", "space_group": "I-42d", "lattice_lengths_A": [5.976, 5.976, 10.875], "face": "(110)", "cells_in_the_ending": 1, "outer_planes_before_relaxing": "AgAlSe, Se at 0.3 Å, AgAlSe at 2.2 Å, Se at 2.4 Å", "on_the_relaxed_bare_face": "each element's outermost atom lies at a depth of 0.0 Å for Se, 1.2 Å for Al and 1.2 Å for Ag", "note": "The lattice lengths are the unstrained crystal's, and the bare levels the strained film's.", "hse06_gap_eV": 2.31, "r2scan_rvv10_gap_without_spin_orbit_coupling_eV": 1.78, "spin_orbit_coupling_included": true, "bare_ionisation_energy_eV": 6.31, "bare_electron_affinity_eV": 4.0}, "fit": "2 cells of AgAlSe₂(110) on 7 of ZrSe₂(0001), with [1-11] along [1-100], in 87.3 Å² and 156 atoms; the film is strained by −0.4% and −4.5% in the plane and +2.6% along its normal", "values": {"valence_offset_eV": -0.44, "conduction_offset_eV": 1.02, "work_of_separation_J_per_m2": 0.21, "shortest_distance_across_A": 3.42, "interface_dipole_eV": -0.07, "alignment": "straddling (type I), with the lower conduction edge in ZrSe₂ and the higher valence edge in ZrSe₂"}, "standard_errors": {}, "definitions": {"valence_offset_eV": "The film's valence edge less the substrate's.", "conduction_offset_eV": "The film's conduction edge less the substrate's.", "work_of_separation_J_per_m2": "The energy to part the interface into two relaxed slabs, with the film still strained.", "shortest_distance_across_A": "The shortest distance between an atom of the substrate and one of the film.", "interface_dipole_eV": "How far joining raises the film's levels against the substrate's, from where a common vacuum level puts them."}, "search": ["the learned potential PET-MAD, with D3's dispersion, relaxed 32 placings, and has a work of separation of 0.21 J/m² for this one", "ZrSe₂ ends, before relaxing and in one cell of its face, in Se, Zr at 1.6 Å", "AgAlSe₂ ends, before relaxing and in one cell of its face, in AgAlSe, Se at 0.3 Å, AgAlSe at 2.2 Å, Se at 2.4 Å"], "other_endings": [], "bonding": "shortest distance across 3.42 Å (Se–Se, the film's atom first); contacts within 1.17 times their covalent radii and 0.7 Å of both atoms' shortest: none", "structure": {"cell_A": [[0.0, 6.575, 0.0], [-13.286, -3.287, 0.0], [0.0, 0.0, 57.6]], "symbols": "Se Zr Se Se Zr Se Se Zr Se Se Zr Se Se Zr Se Se Zr Se Se Zr Se Se Zr Se Se Zr Se Se Zr Se Se Zr Se Se Zr Se Se Zr Se Se Zr Se Se Zr Se Se Zr Se Se Zr Se Se Zr Se Se Zr Se Se Zr Se Se Zr Se Se Zr Se Se Zr Se Se Zr Se Se Zr Se Se Zr Se Se Zr Se Se Zr Se Se Ag Al Se Se Ag Al Se Se Ag Al Se Se Ag Al Se Se Ag Al Se Se Ag Al Se Se Ag Al Se Se Ag Al Se Se Ag Al Se Se Ag Al Se Se Ag Al Se Se Ag Al Se Se Ag Al Se Se Ag Al Se Se Ag Al Se Se Ag Al Se Se Ag Al Se Se Ag Al Se", "substrate_atoms": 84, "positions_from_the_learned_potential_A": [[-9.49, 1.1, 7.3], [-11.39, -0.01, 8.86], [-11.39, 2.19, 10.42], [-9.49, 1.1, 13.44], [-11.39, -0.0, 15.0], [-11.39, 2.19, 16.57], [-9.49, 1.1, 19.63], [-11.39, -0.0, 21.2], [-11.39, 2.19, 22.76], [-9.49, 1.11, 25.74], [-11.38, -0.0, 27.31], [-11.37, 2.19, 28.88], [-5.69, 1.1, 7.3], [-7.6, -0.01, 8.86], [-7.59, 2.19, 10.42], [-5.69, 1.1, 13.44], [-7.59, 0.0, 15.0], [-7.59, 2.19, 16.57], [-5.69, 1.1, 19.63], [-7.59, 0.0, 21.2], [-7.59, 2.19, 22.76], [-5.67, 1.11, 25.77], [-7.59, 0.02, 27.3], [-7.59, 2.21, 28.86], [-7.59, 4.38, 7.3], [-9.49, 3.28, 8.86], [-9.49, -1.09, 10.42], [-7.59, 4.38, 13.44], [-9.49, 3.29, 15.0], [-9.49, -1.1, 16.57], [-7.59, 4.38, 19.63], [-9.49, 3.29, 21.2], [-9.49, -1.1, 22.76], [-7.58, 4.4, 25.75], [-9.49, 3.3, 27.31], [-9.48, -1.09, 28.86], [-1.9, 1.1, 7.3], [-3.8, -0.01, 8.86], [-3.8, 2.19, 10.42], [-1.9, 1.1, 13.44], [-3.8, 0.0, 15.0], [-3.8, 2.19, 16.57], [-1.9, 1.1, 19.63], [-3.8, 0.0, 21.2], [-3.8, 2.19, 22.76], [-1.9, 1.11, 25.81], [-3.8, 0.01, 27.38], [-3.81, 2.22, 28.92], [-3.79, 4.38, 7.3], [-5.7, 3.28, 8.86], [-5.7, -1.09, 10.42], [-3.8, 4.38, 13.44], [-5.69, 3.29, 15.0], [-5.69, -1.1, 16.57], [-3.8, 4.38, 19.63], [-5.69, 3.29, 21.2], [-5.69, -1.1, 22.76], [-3.78, 4.41, 25.8], [-5.7, 3.3, 27.32], [-5.72, -1.07, 28.9], [-11.39, -2.19, 7.3], [-0.0, 6.57, 8.86], [-0.0, 2.19, 10.42], [-11.39, -2.19, 13.44], [0.0, 0.0, 15.0], [-13.29, -1.1, 16.57], [-11.39, -2.19, 19.63], [0.0, 0.0, 21.2], [-13.29, -1.1, 22.76], [-11.4, -2.19, 25.76], [-0.0, 0.0, 27.35], [-13.26, -1.08, 28.89], [-13.28, 1.1, 7.3], [-1.9, 3.28, 8.86], [-1.9, 5.48, 10.42], [-13.29, 1.1, 13.44], [-1.9, 3.29, 15.0], [-1.9, 5.48, 16.57], [-13.29, 1.1, 19.63], [-1.9, 3.29, 21.2], [-1.9, 5.48, 22.76], [-0.01, 4.4, 25.78], [-1.9, 3.3, 27.36], [-1.89, 5.49, 28.94], [-4.74, 4.58, 50.3], [-6.95, -1.58, 49.14], [-3.88, 2.84, 49.11], [-1.62, 2.35, 49.58], [-4.98, 1.34, 47.65], [-4.25, 5.31, 47.82], [-7.36, 1.55, 47.56], [-1.61, 5.38, 47.3], [-1.46, 2.14, 45.53], [-4.06, 2.31, 45.37], [-7.43, -1.75, 45.35], [-5.05, 4.75, 45.26], [-1.75, 5.53, 43.39], [-7.43, 1.46, 43.17], [-4.12, -0.95, 43.22], [-4.82, 1.3, 43.06], [-4.82, 4.59, 41.19], [-7.43, -1.83, 41.08], [-4.12, 2.34, 41.04], [-1.75, 2.24, 40.87], [-5.08, 1.42, 39.05], [-4.11, -1.0, 38.83], [-7.44, 1.52, 38.88], [-1.5, 5.41, 38.72], [-1.46, 2.14, 36.82], [-4.07, 2.27, 36.78], [-7.41, -1.77, 36.72], [-5.05, 4.72, 36.53], [-1.75, 5.45, 34.79], [-7.67, 1.31, 34.22], [-4.12, -0.88, 34.53], [-4.94, 1.35, 34.45], [-4.64, 4.69, 32.44], [-7.18, -1.44, 32.92], [-3.64, 2.62, 32.94], [-1.69, 2.21, 31.85], [-11.39, 2.93, 50.3], [-0.31, 0.06, 49.14], [-10.52, 1.19, 49.11], [-8.27, 0.71, 49.58], [-11.62, -0.3, 47.65], [-10.9, 3.66, 47.82], [-0.72, 3.19, 47.56], [-8.25, 3.74, 47.3], [-8.1, 0.5, 45.53], [-10.71, 0.67, 45.37], [-0.79, -0.11, 45.35], [-11.7, 3.1, 45.26], [-8.4, 3.89, 43.39], [-0.79, 3.1, 43.17], [-10.76, -2.59, 43.22], [-11.47, -0.34, 43.06], [-11.46, 2.94, 41.19], [-0.79, -0.19, 41.08], [-10.76, 0.69, 41.04], [-8.39, 0.6, 40.87], [-11.72, -0.22, 39.05], [-10.75, -2.65, 38.83], [-0.8, 3.16, 38.88], [-8.14, 3.76, 38.72], [-8.08, 0.5, 36.81], [-10.69, 0.65, 36.81], [-0.78, -0.13, 36.72], [-11.7, 3.09, 36.53], [-8.4, 3.81, 34.8], [-1.02, 2.94, 34.23], [-10.76, -2.49, 34.55], [-11.58, -0.26, 34.47], [-11.28, 3.08, 32.46], [-0.54, 0.19, 32.9], [-10.29, 1.0, 32.95], [-8.37, 0.55, 31.84]], "relaxed_positions_A": [[-9.49, 1.1, 7.3], [-11.39, -0.01, 8.86], [-11.39, 2.19, 10.42], [-9.49, 1.1, 13.44], [-11.39, 0.0, 15.0], [-11.39, 2.19, 16.57], [-9.49, 1.1, 19.63], [-11.39, 0.0, 21.2], [-11.39, 2.19, 22.76], [-9.49, 1.11, 25.75], [-11.38, 0.0, 27.31], [-11.37, 2.19, 28.9], [-5.69, 1.1, 7.3], [-7.6, -0.01, 8.86], [-7.59, 2.19, 10.42], [-5.69, 1.1, 13.44], [-7.59, 0.0, 15.0], [-7.59, 2.19, 16.57], [-5.69, 1.1, 19.63], [-7.59, 0.0, 21.2], [-7.59, 2.19, 22.76], [-5.67, 1.11, 25.78], [-7.59, 0.02, 27.31], [-7.6, 2.21, 28.88], [-7.59, 4.38, 7.3], [-9.49, 3.28, 8.86], [-9.49, -1.09, 10.42], [-7.59, 4.38, 13.44], [-9.49, 3.29, 15.0], [-9.49, -1.1, 16.57], [-7.59, 4.38, 19.63], [-9.49, 3.29, 21.2], [-9.49, -1.1, 22.76], [-7.58, 4.4, 25.75], [-9.49, 3.3, 27.32], [-9.49, -1.09, 28.87], [-1.9, 1.1, 7.3], [-3.8, -0.01, 8.86], [-3.8, 2.19, 10.42], [-1.9, 1.1, 13.44], [-3.8, 0.0, 15.0], [-3.8, 2.19, 16.57], [-1.9, 1.1, 19.63], [-3.8, 0.0, 21.2], [-3.8, 2.19, 22.76], [-1.9, 1.11, 25.82], [-3.79, 0.01, 27.39], [-3.81, 2.22, 28.93], [-3.79, 4.38, 7.3], [-5.7, 3.28, 8.86], [-5.7, -1.09, 10.42], [-3.8, 4.38, 13.44], [-5.69, 3.29, 15.0], [-5.69, -1.1, 16.57], [-3.8, 4.38, 19.63], [-5.69, 3.29, 21.2], [-5.69, -1.1, 22.76], [-3.78, 4.41, 25.8], [-5.7, 3.31, 27.33], [-5.72, -1.08, 28.92], [-11.39, -2.19, 7.3], [-0.0, 6.57, 8.86], [-0.0, 2.19, 10.42], [-11.39, -2.19, 13.44], [0.0, 0.0, 15.0], [-13.29, -1.1, 16.57], [-11.39, -2.19, 19.63], [0.0, 0.0, 21.2], [-13.29, -1.1, 22.76], [-11.4, -2.2, 25.76], [0.0, 0.0, 27.36], [-13.25, -1.09, 28.9], [-13.28, 1.1, 7.3], [-1.9, 3.28, 8.86], [-1.9, 5.48, 10.42], [-13.29, 1.1, 13.44], [-1.9, 3.29, 15.0], [-1.9, 5.48, 16.57], [-13.29, 1.1, 19.63], [-1.9, 3.29, 21.2], [-1.9, 5.48, 22.76], [-0.02, 4.39, 25.79], [-1.89, 3.3, 27.37], [-1.89, 5.49, 28.96], [-4.74, 4.59, 50.32], [-6.95, -1.57, 49.16], [-3.88, 2.85, 49.13], [-1.62, 2.36, 49.6], [-4.98, 1.35, 47.67], [-4.25, 5.32, 47.84], [-7.36, 1.56, 47.58], [-1.61, 5.39, 47.32], [-1.46, 2.16, 45.55], [-4.06, 2.32, 45.39], [-7.43, -1.74, 45.37], [-5.05, 4.76, 45.28], [-1.75, 5.55, 43.41], [-7.43, 1.47, 43.19], [-4.12, -0.94, 43.24], [-4.82, 1.31, 43.08], [-4.82, 4.6, 41.22], [-7.43, -1.82, 41.1], [-4.12, 2.35, 41.06], [-1.75, 2.25, 40.89], [-5.08, 1.44, 39.07], [-4.11, -0.99, 38.85], [-7.44, 1.53, 38.9], [-1.5, 5.42, 38.74], [-1.44, 2.15, 36.82], [-4.05, 2.26, 36.8], [-7.41, -1.76, 36.74], [-5.04, 4.71, 36.54], [-1.76, 5.45, 34.81], [-7.68, 1.31, 34.19], [-4.13, -0.88, 34.55], [-4.96, 1.35, 34.46], [-4.64, 4.7, 32.45], [-7.17, -1.45, 32.94], [-3.65, 2.62, 32.96], [-1.72, 2.19, 31.84], [-11.39, 2.94, 50.32], [-0.31, 0.07, 49.16], [-10.52, 1.21, 49.13], [-8.27, 0.72, 49.6], [-11.62, -0.29, 47.67], [-10.9, 3.67, 47.84], [-0.72, 3.2, 47.58], [-8.26, 3.75, 47.32], [-8.1, 0.51, 45.55], [-10.71, 0.68, 45.39], [-0.79, -0.1, 45.37], [-11.7, 3.11, 45.28], [-8.4, 3.9, 43.41], [-0.79, 3.12, 43.19], [-10.76, -2.58, 43.24], [-11.47, -0.33, 43.08], [-11.46, 2.95, 41.22], [-0.79, -0.18, 41.1], [-10.76, 0.71, 41.06], [-8.39, 0.61, 40.89], [-11.72, -0.21, 39.07], [-10.75, -2.64, 38.85], [-0.8, 3.17, 38.9], [-8.14, 3.78, 38.74], [-8.06, 0.52, 36.82], [-10.67, 0.64, 36.82], [-0.77, -0.12, 36.74], [-11.69, 3.08, 36.54], [-8.4, 3.81, 34.82], [-1.03, 2.93, 34.22], [-10.77, -2.5, 34.56], [-11.59, -0.26, 34.48], [-11.28, 3.09, 32.46], [-0.53, 0.2, 32.94], [-10.3, 1.0, 32.97], [-8.39, 0.52, 31.83]], "largest_force_eV_per_A": 0.018}, "run_times": ["structure search with the learned potential PET-MAD and D3 (156 atoms): 265 s on 16 vCPUs (AMD EPYC).", "r²SCAN+rVV10 potentials and edges of a bulk crystal in our DFT code, 2 runs (3 to 8 atoms): 6 s each on 16 vCPUs (AMD EPYC).", "HSE06 band edges of a bulk crystal in our DFT code, 2 runs (3 to 8 atoms): 7 to 9 s each on 16 vCPUs (AMD EPYC).", "r²SCAN+rVV10 relaxation of a slab in our DFT code, 3 runs (72 to 156 atoms): 84 to 697 s each on 16 vCPUs (AMD EPYC, Intel Xeon).", "r²SCAN+rVV10 single point of a slab in our DFT code, 3 runs (72 to 156 atoms): 60 to 319 s each on 16 vCPUs (AMD EPYC, Intel Xeon)."]}